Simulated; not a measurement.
{"formula": "La4OsBr4", "space_group": "C2/c", "property": "Bader charges", "method": {"name": "r²SCAN+rVV10, with Bader's analysis of the density", "program": "our DFT code", "known_error": "In our tests on over 100 crystals, our DFT code's and VASP's mean charges of an element differed by 0.01 e in the median, and by about 0.3 e at most, in perchlorates, where our DFT code's match a calculation with all the electrons."}, "notes": ["A Bader charge is not an oxidation state: in a salt it's usually smaller, and in an alloy it also counts how the atoms share the space.", "Our own script averages the atoms' charges, and gives any maximum of the density on a bond between two like atoms of a non-metal or metalloid to those atoms.", "The values leave out spin–orbit coupling."], "caution": "The crystal's structure or ground state is in some doubt; see the notes after the results.", "structure": {"cell": {"a": 13.301, "b": 13.281, "c": 6.68, "beta": 91.32}, "sites": [["La", "8f", 0.0801, 0.1742, 0.4984], ["La", "8f", 0.1738, 0.0798, 0.0068], ["Os", "4e", 0, -0.0005, 0.25], ["Br", "8f", 0.1102, 0.3016, 0.0402], ["Br", "8f", 0.1983, 0.3909, 0.5441]], "relaxed_in": "r²SCAN+rVV10", "starting_structure": "a guess, made by putting other elements into another crystal's structure, and relaxing or resizing it with learned potentials"}, "values": {"mean_charges_e": {"La": 1.39, "Os": -2.44, "Br": -0.78}, "mean_basin_volumes_Å3": {"La": 24.8, "Os": 32.0, "Br": 37.6}}, "ground_state": {"method": "r²SCAN+rVV10", "program": "our DFT code", "energy_above_hull_meV_per_atom": 44, "magnetic_order": "none"}, "notes_on_the_results": {"notes": ["The basins leave out 5% of the cell, where the density is under 0.001 electrons per bohr³.", "The remaining notes are on the crystal's structure and ground state.", "In r²SCAN+rVV10, a gap as narrow as this crystal's is often half the real one, or less."]}, "run_times": {"this_property": ["Our DFT code, r²SCAN+rVV10 single point with Bader charges (18 atoms, 64 k-points): 48 s on 16 vCPUs (Intel Xeon)."]}}